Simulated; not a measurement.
{"formula": "Ca4MgAg", "space_group": "F-43m", "property": "plasma frequency and Fermi velocity", "method": {"name": "r²SCAN", "program": "The DFT code and BoltzTraP2 26.3.1", "known_error": "In our tests on 28 metals, its plasma frequencies missed the measured ones by 13% in the median and were mostly too high, most of all in the magnets Fe and FeSn, at 1.7 and 2.6 times the measured."}, "notes": ["BoltzTraP2 interpolated the bands from 1330 irreducible k-points. The sums over the Fermi surface are at 300 K, without spin–orbit coupling. The plasma frequency is Drude's, unscreened. All electrons are taken to have one mean free path λ, which isn't calculated. Correlations that make electrons heavier are left out."], "caution": "The crystal's structure or ground state is in some doubt; see the notes after the results.", "structure": {"cell": {"a": 14.765}, "sites": [["Ca", "16e", 0.1009, 0.1009, 0.1009], ["Ca", "24f", 0.3112, 0, 0], ["Ca", "24g", 0.555, 0.25, 0.25], ["Mg", "16e", 0.3275, 0.3275, 0.3275], ["Ag", "16e", 0.892, 0.892, 0.892]], "relaxed_in": "r²SCAN", "starting_structure": "a guess, made by putting other elements into another crystal's structure, and relaxing or resizing it with learned potentials"}, "values": {"plasma_frequency_eV": 2.57, "rms_fermi_velocity_1e5_m_per_s": 3.0, "resistivity_times_mean_free_path_1e-16_ohm_m2": 23.7}, "ground_state": {"method": "r²SCAN", "program": "dft", "energy_above_hull_meV_per_atom": 0, "magnetic_order": "none"}, "notes_on_the_results": {"notes": ["On their own k-mesh, these sums have 0.94 states per eV and atom at the Fermi level.", "The remaining notes are on the crystal's structure and ground state.", "Learned potentials relaxed some other structures of this formula and put them higher, and DFT didn't calculate them, so one may still be lower."]}, "run_times": {"this_property": ["r²SCAN single point with band energies, 14 runs (24 atoms, 4×4×4 k-mesh): from 10 s (bands at 10 k-points) to 8.1 min (bands at 511 k-points) on 16 vCPUs, summing to 36 min.", "BoltzTraP2, band interpolation and Boltzmann transport, 7 runs (24 atoms, 14 bands): from 3 s (10 irreducible k-points) to 36 s (1,330 irreducible k-points) on 4 vCPUs (Intel Xeon), summing to 65 s.", "Together these used 9.7 vCPU-hours."]}}